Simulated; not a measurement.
{"material": "amorphous Ge₂₇Ga₆Si₆Te₅₁.₂Se₉.₈", "family": "chalcogenide glasses", "design": {"Ge": 27, "As": 0, "Sb": 0, "Si": 6, "Ga": 6, "chalcogens": {"Te": 84, "Se": 16}}, "nominal_atomic_percent": {"Ge": 27, "Ga": 6, "Si": 6, "Te": 51.24, "Se": 9.76}, "method": "One small cell of this glass, which a learned potential quenched from the melt. r²SCAN-D3 in the DFT code relaxed the atoms without spin, in a cell whose volume the potential had set, and HSE06 was run on the result. A gap lies between a cell's highest filled and lowest empty levels at Γ. The gap without tail states leaves about four orbitals per hundred atoms out of each band. The formation energy is from the elements' crystals, with no correction. The quench is many orders of magnitude faster than any real melt's, and the glass has no hydrogen or pores, so a deposited film may be denser or lighter. This composition may crystallise or unmix when it is really melted. In tests r²SCAN-D3 lowered the potential's resting cells by 20 to 75 meV/atom, so the potential's structures are approximate.", "check_against_measurements": "None of these values has been checked against measurements.", "atoms_in_the_cell": {"Ga": 4, "Ge": 22, "Se": 8, "Si": 5, "Te": 41}, "shows_crystalline_order": false, "formation_energy_ev_per_atom": -0.039, "r2scan_gap_ev": 0.387, "r2scan_gap_without_tail_states_ev": 0.967, "hse06_gap_ev": 0.563, "hse06_gap_without_tail_states_ev": 1.316, "relaxation": {"converged": true, "steps": 23, "energy_change_ev": -1.466, "largest_force_left_ev_per_angstrom": 0.054}, "structure_from_the_learned_potential": {"cubic_cell_side_angstrom": 13.809, "positions_angstrom": {"Ga": [[7.013, 0.061, 1.872], [2.912, 8.512, 0.744], [0.611, 10.108, 5.385], [7.479, 6.177, 6.339]], "Ge": [[6.646, 7.187, 1.766], [10.904, 6.041, 3.469], [9.66, 13.428, 0.383], [1.695, 5.858, 12.338], [12.14, 4.965, 5.397], [0.806, 5.092, 8.857], [8.2, 5.412, 9.909], [9.312, 11.972, 8.032], [7.272, 0.841, 5.642], [13.622, 12.205, 6.544], [5.863, 12.772, 10.08], [1.396, 12.024, 2.145], [0.47, 12.527, 9.009], [10.29, 8.578, 6.392], [3.875, 7.664, 6.814], [6.497, 9.977, 7.37], [2.017, 12.339, 12.517], [13.03, 13.167, 2.664], [12.575, 7.587, 2.391], [6.982, 1.188, 9.295], [13.453, 13.481, 12.597], [8.416, 3.198, 12.831]], "Se": [[7.753, 12.044, 0.524], [13.716, 2.11, 12.811], [8.2, 8.007, 7.836], [13.431, 1.714, 2.382], [6.114, 1.973, 0.621], [3.491, 7.342, 12.555], [13.205, 3.03, 9.187], [11.869, 12.394, 0.522]], "Si": [[10.058, 6.183, 13.539], [3.553, 10.342, 9.76], [13.734, 2.055, 4.618], [5.795, 3.149, 2.545], [0.861, 2.35, 10.758]], "Te": [[7.89, 11.067, 10.041], [4.56, 11.131, 11.963], [6.552, 3.366, 10.796], [2.898, 13.653, 0.833], [12.301, 9.766, 3.784], [11.737, 6.459, 7.482], [11.456, 2.439, 5.658], [5.396, 1.745, 7.322], [4.765, 5.375, 2.117], [11.554, 12.861, 4.897], [8.157, 11.439, 5.771], [9.545, 0.934, 11.986], [4.588, 8.09, 9.314], [1.064, 10.134, 9.923], [9.39, 0.962, 2.59], [0.832, 4.766, 0.724], [4.302, 11.961, 7.955], [8.924, 4.323, 7.535], [2.324, 0.402, 9.985], [3.834, 2.036, 3.739], [5.362, 13.439, 3.894], [1.466, 0.334, 5.634], [10.432, 4.779, 11.419], [11.429, 10.412, 8.147], [12.141, 13.092, 10.392], [5.313, 8.968, 5.107], [7.722, 7.083, 13.155], [4.982, 5.329, 6.507], [7.644, 3.282, 4.264], [2.682, 10.768, 3.99], [0.927, 10.22, 0.241], [1.269, 7.832, 6.516], [13.602, 6.707, 10.813], [2.78, 4.048, 10.714], [10.385, 4.414, 1.515], [8.46, 7.173, 3.98], [5.215, 9.444, 1.595], [9.374, 0.802, 8.157], [0.887, 4.343, 5.063], [11.749, 8.04, 13.742], [1.432, 6.951, 2.408]]}}, "structure_relaxed_by_dft": {"cubic_cell_side_angstrom": 13.809, "positions_angstrom": {"Ga": [[7.056, 0.056, 1.968], [2.829, 8.454, 0.736], [0.856, 10.03, 5.297], [7.558, 6.384, 6.386]], "Ge": [[6.697, 7.082, 1.699], [11.05, 6.022, 3.446], [9.611, 13.328, 0.573], [1.443, 5.918, 12.167], [12.084, 4.754, 5.356], [0.431, 5.037, 8.716], [8.296, 5.491, 10.221], [9.322, 12.013, 8.069], [7.362, 1.012, 5.56], [0.132, 12.193, 6.483], [5.964, 12.822, 9.978], [1.472, 11.996, 2.11], [0.348, 12.522, 9.043], [9.868, 9.088, 6.239], [3.998, 7.666, 6.747], [6.458, 9.969, 7.41], [2.001, 12.239, 12.426], [13.109, 13.154, 2.734], [12.634, 7.602, 2.383], [6.949, 1.264, 9.263], [13.507, 13.528, 12.629], [8.384, 2.92, 13.011]], "Se": [[7.763, 11.833, 0.902], [13.323, 2.223, 12.725], [8.238, 8.136, 7.918], [13.564, 1.683, 2.516], [6.098, 1.848, 0.625], [3.28, 7.326, 12.502], [12.973, 2.864, 9.017], [11.925, 12.473, 0.615]], "Si": [[10.095, 6.102, 13.51], [3.653, 10.471, 9.645], [13.779, 2.003, 4.776], [5.75, 3.192, 2.475], [0.544, 2.372, 10.693]], "Te": [[7.851, 11.036, 9.98], [4.721, 11.307, 11.832], [6.652, 3.305, 10.878], [2.828, 13.698, 0.742], [12.432, 9.703, 3.878], [11.495, 6.227, 7.465], [11.413, 2.21, 5.662], [5.409, 1.769, 7.285], [4.716, 5.32, 1.714], [11.743, 12.883, 5.086], [8.302, 11.365, 5.716], [9.243, 0.554, 12.05], [4.701, 8.214, 9.249], [1.189, 10.152, 9.881], [9.443, 0.98, 2.655], [0.818, 4.662, 0.603], [4.37, 12.266, 7.917], [9.207, 4.574, 7.586], [2.114, 0.466, 10.071], [3.808, 2.112, 3.641], [5.392, 13.668, 4.032], [1.619, 0.506, 5.923], [10.524, 4.582, 11.512], [11.383, 10.406, 8.193], [12.03, 13.009, 10.458], [5.399, 8.98, 5.023], [7.77, 6.975, 13.015], [5.174, 5.329, 6.613], [7.581, 3.398, 4.199], [2.888, 10.815, 3.911], [0.886, 10.178, 0.302], [1.395, 7.727, 6.432], [13.393, 6.77, 10.644], [2.483, 4.056, 10.649], [10.338, 4.414, 1.565], [8.787, 7.402, 4.091], [5.228, 9.274, 1.319], [9.4, 0.858, 8.426], [0.85, 4.349, 5.16], [11.669, 8.084, 0.019], [1.383, 6.763, 2.351]]}}, "run_times": ["a learned potential's quench at 0.5 K/ps in LAMMPS, 4 melts to a run, 4 runs (400 atoms): 7,410 to 7,711 s each on 4 vCPUs (Intel Xeon).", "a learned potential's quench of 6 small cells in LAMMPS (80 atoms): 229 s on 4 vCPUs (Intel Xeon).", "r²SCAN-D3 relaxation, 6 runs (78 to 83 atoms): 102 to 400 s each on 16 vCPUs (AMD EPYC, Intel Xeon).", "r²SCAN-D3 single point, 6 runs (78 to 83 atoms): 10 to 13 s each on 16 vCPUs (AMD EPYC).", "HSE06 single point, 6 runs (78 to 83 atoms): 29 to 63 s each on 16 vCPUs (AMD EPYC, Intel Xeon)."]}